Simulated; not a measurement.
{"material": "Cmmm BiTi₈O₇(010) on P6₃/mmc MgMoN₂(0001)", "family": "metals on semiconductors and insulators", "design": {"substrate": "MgMoN2", "film": "BiTi8O7", "fit": 1}, "method": "One abrupt interface between two stoichiometric slabs in vacuum, at 0 K, with the film strained to the substrate. Indices are on the axes of each space group's standard setting. Each crystal was relaxed beforehand in r²SCAN+rVV10 in VASP. The learned potential PET-MAD ranked its faces and endings, and with D3 chose the arrangement, and but for magnetic metals and some other magnets set the film's thinning and inner displacements and each slab's far face, which DFT holds as they are. r²SCAN+rVV10 in our DFT code (PAW, 480 eV, dipole correction) relaxed up to 6 Å on each side of the interface, and the same atoms of each slab alone, for up to three pairs of endings. The values are those of the pair with the highest work of separation less the cost of its two cuts, which is the potential's less what the bare slabs gain in DFT. Band edges are those of the unstrained bulk crystals in HSE06, plus any spin–orbit shift from r²SCAN in VASP, lined up by the atoms' potentials in each slab's middle, and followed to the interface along any field there.", "check_against_measurements": {"summary": "The barriers were compared with published measurements on 249 pairs, whatever face was measured and with a pair's two barriers related by its measured gap, and were 0.45 eV off for electrons and 0.53 for holes (root mean square), with the largest misses on wide gaps. Their differences between two substrates under one metal beat predicting none, though for electrons only narrowly without the gaps of over 5 eV, but those between two metals on one substrate didn't: they were 0.44 eV off against 0.38, though 70% of those measured at 0.2 eV or more had the right sign. The works were compared with those of 62 pairs, mostly from liquid drops on ceramics or glass and then raised by 28% (the median by which the solid metals' calculated surface energies exceed their liquids' measured surface tensions), and were 0.76 J/m² too high on average, most of all on nitrides, SiC and diamond, and their differences were worse than predicting none (1.04 against 0.54 J/m²). The dipole is unchecked. Where two metals' barriers were calculated to differ by 0.65 eV or more, the measured difference was typically a third of that, so a ranking of metals is the calculation's, and may not hold in real contacts. The 25 electron barriers that were calculated at 0.6 eV or less, with 1.5 eV or more for holes, were 0.5 eV too low on average. About a fifth of the library was added after this comparison: most of its magnets, ordered alloys and semimetals, every crystal of over 24 atoms, and those with Pr, Nd or a noble gas. Eleven electron barriers with those metals, seven of them Cr's, were then 0.77 eV off, or 0.43 without Cr on BN, which was 2.2 eV too low. Three more were stopped unfinished.", "properties": {"electron barrier": {"bar": "missed, with an error in a change of substrate of 0.63 eV, against a bar of 0.40 and 1.31 for predicting no change", "least_change_taken_as_resolved": "0.65 eV"}, "hole barrier": {"bar": "missed, with an error in a change of substrate of 0.80 eV, against a bar of 0.40 and 1.71 for predicting no change", "least_change_taken_as_resolved": "0.8 eV"}}, "failed": {"a barrier's change between two metals on one substrate": "an error of 0.44 eV, against a bar of 0.40 and 0.38 for predicting no change", "work of separation": "an error in a change of 1.04 J/m², against a bar of 0.45 and 0.54 for predicting no change"}}, "known_limit": "Against measurements of liquid metals on crystals with a gap, this method's works of separation did worse than predicting no change. They are those of ideal, clean faces, and can be many times the measured ones, above all on diamond, SiC and nitrides.", "warnings": ["Nothing tests how far the two crystals would react in time, or whether this interface could be grown. Other faces, endings or oxygen contents can give very different values."], "caution": "Some of these results are doubtful; see the notes after them.", "substrate": {"formula": "MgMoN2", "space_group": "P6_3/mmc", "lattice_lengths_A": [2.906, 2.906, 10.504], "face": "(0001)", "cells_in_the_ending": 2, "outer_planes_before_relaxing": "Mg, N₂ at 1.3 Å, Mo₂ at 2.6 Å", "on_the_relaxed_bare_face": "each element's outermost atom lies at a depth of 0.0 Å for Mg, 1.1 Å for N and 2.4 Å for Mo", "hse06_gap_eV": 1.28, "r2scan_rvv10_gap_without_spin_orbit_coupling_eV": 0.87, "spin_orbit_coupling_included": true, "bare_ionisation_energy_eV": 3.25, "bare_electron_affinity_eV": 1.97}, "film": {"formula": "BiTi8O7", "space_group": "Cmmm", "lattice_lengths_A": [7.797, 16.784, 3.012], "face": "(010)", "cells_in_the_ending": 1, "outer_planes_before_relaxing": "O₂, Ti₂O at 0.9 Å, Ti at 1.4 Å, Ti at 3.0 Å", "on_the_relaxed_bare_face": "each element's outermost atom lies at a depth of 0.0 Å for O, 0.8 Å for Ti and 6.4 Å for Bi", "note": "The lattice lengths are the unstrained crystal's, and the bare levels the strained film's.", "bare_work_function_eV": 4.33}, "fit": "2 cells of BiTi₈O₇(010) on 6 of MgMoN₂(0001), with [001] along [11-20], in 43.9 Å² and 184 atoms; the film is strained by −3.2% and −3.5% in the plane and +2.6% along its normal", "values": {"electron_barrier_eV": 1.48, "hole_barrier_eV": -0.2, "work_of_separation_J_per_m2": 1.58, "shortest_distance_across_A": 1.99, "interface_dipole_eV": 0.88}, "standard_errors": {"electron_barrier_eV": 0.2, "hole_barrier_eV": 0.2, "interface_dipole_eV": 0.2}, "definitions": {"electron_barrier_eV": "The substrate's conduction edge less the Fermi level.", "hole_barrier_eV": "The Fermi level less the substrate's valence edge.", "work_of_separation_J_per_m2": "The energy to part the interface into two relaxed slabs, with the film still strained.", "shortest_distance_across_A": "The shortest distance between an atom of the substrate and one of the film.", "interface_dipole_eV": "How far joining raises the film's levels against the substrate's, from where a common vacuum level puts them.", "standard_errors": "Rough allowances for tied endings, a field in a slab, charge in r²SCAN's bands or a semimetal's gap on the k-mesh. They aren't statistical, and leave out the method's own error."}, "search": ["the learned potential PET-MAD, with D3's dispersion, relaxed 32 placings of 2 pairs of endings, and has a work of separation of 2.18 J/m² for this one", "MgMoN₂(0001) is made neutral by a partly filled outer plane, and ends, before relaxing and in 2 cells of its face, in Mg, N₂ at 1.3 Å, Mo₂ at 2.6 Å", "BiTi₈O₇ ends, before relaxing and in one cell of its face, in O₂, Ti₂O at 0.9 Å, Ti at 1.4 Å, Ti at 3.0 Å"], "other_endings": ["in the same DFT with BiTi₈O₇ ending in BiTi₂O, O₂ at 2.0 Å, Ti₂O at 2.9 Å, which ranks 0.64 J/m² behind: electron barrier 1.47 eV, hole barrier −0.19 eV, dipole −0.32 eV and work of separation 0.88 J/m², with a bare work function of 3.11 eV for BiTi₈O₇ and Bi–Mg nearest across (its joined cell's furthest atom, of Mg, moved 0.23 Å; less sure, for charge in r²SCAN's own bands, a negative barrier and states deep in a bare slab's gap)"], "bonding": "shortest distance across 1.99 Å (O–Mg, the film's atom first); contacts within 1.17 times their covalent radii and 0.7 Å of both atoms' shortest: O–Mg 9.1 per nm² at 1.99–2.11 Å", "structure": {"cell_A": [[2.906, 0.0, 0.0], [0.0, 15.102, 0.0], [0.0, 0.0, 57.6]], "symbols": "Mg N N Mo Mo N N Mg Mg N N Mo Mo N N Mg Mg N N Mo Mo N N Mg Mg N N Mo Mo N N Mg Mg N N Mo Mo N N Mg Mg N N Mo Mo N N Mg Mg N N Mo Mo N N Mg Mg N N Mo Mo N N Mg Mg N N Mo Mo N N Mg Mg N N Mo Mo N N Mg Mg N N Mo Mo N N Mg Mg N N Mo Mo N N Mg Mg N N Mo Mo N N Mg Mg N N Mo Mo N N Mg Mg N N Mo Mo N N Mg Bi Ti Ti O O O Ti Ti O Ti Ti O Ti Ti O O Bi Ti Ti O O O Ti Ti O Ti Ti O Ti Ti O O Bi Ti Ti O O O Ti Ti O Ti Ti O Ti Ti O O Bi Ti Ti O O O Ti Ti O Ti Ti O Ti Ti O O", "substrate_atoms": 120, "positions_from_the_learned_potential_A": [[0.0, 0.04, 7.11], [1.46, 4.21, 8.28], [0.0, 1.66, 8.35], [1.45, 0.85, 9.59], [0.0, 3.34, 9.52], [1.45, 4.18, 10.83], [0.0, 1.69, 10.87], [0.0, 15.1, 12.16], [1.45, 2.52, 12.17], [1.45, 0.84, 13.51], [0.0, 3.36, 13.51], [1.45, 4.19, 14.8], [0.0, 1.68, 14.8], [1.45, 0.84, 16.09], [0.0, 3.36, 16.09], [0.0, 0.0, 17.43], [1.45, 2.52, 17.43], [1.45, 4.19, 18.76], [0.0, 1.68, 18.76], [1.45, 0.84, 20.05], [0.0, 3.36, 20.05], [1.45, 4.19, 21.35], [0.0, 1.68, 21.35], [0.0, 0.0, 22.68], [1.45, 2.52, 22.68], [1.45, 0.84, 24.01], [0.0, 3.36, 24.01], [1.45, 4.19, 25.31], [0.0, 1.68, 25.31], [1.45, 0.84, 26.6], [0.0, 3.36, 26.6], [2.9, 0.01, 27.95], [1.45, 2.51, 27.96], [1.45, 4.2, 29.26], [2.9, 1.66, 29.31], [1.45, 0.82, 30.63], [2.9, 3.37, 30.55], [1.45, 4.17, 31.77], [2.91, 1.72, 31.86], [1.45, 2.52, 33.13], [0.0, 5.07, 7.11], [1.46, 9.25, 8.28], [0.0, 6.7, 8.35], [1.45, 5.89, 9.59], [0.0, 8.37, 9.52], [1.45, 9.21, 10.83], [0.0, 6.73, 10.87], [0.0, 5.03, 12.16], [1.45, 7.56, 12.17], [1.45, 5.87, 13.51], [0.0, 8.39, 13.51], [1.45, 9.23, 14.8], [0.0, 6.71, 14.8], [1.45, 5.87, 16.09], [0.0, 8.39, 16.09], [0.0, 5.03, 17.43], [1.45, 7.55, 17.43], [1.45, 9.23, 18.76], [0.0, 6.71, 18.76], [1.45, 5.87, 20.05], [0.0, 8.39, 20.05], [1.45, 9.23, 21.35], [0.0, 6.71, 21.35], [0.0, 5.03, 22.68], [1.45, 7.55, 22.68], [1.45, 5.87, 24.01], [0.0, 8.39, 24.01], [1.45, 9.23, 25.31], [0.0, 6.71, 25.31], [1.45, 5.87, 26.6], [0.0, 8.39, 26.6], [2.9, 5.03, 27.95], [1.45, 7.54, 27.93], [1.45, 9.23, 29.18], [2.9, 6.68, 29.3], [1.45, 5.86, 30.62], [2.9, 8.41, 30.47], [1.45, 9.26, 31.67], [2.9, 6.77, 31.88], [1.45, 7.74, 32.96], [0.0, 10.1, 7.11], [1.46, 14.28, 8.28], [0.0, 11.73, 8.35], [1.45, 10.92, 9.59], [0.0, 13.41, 9.52], [1.45, 14.25, 10.83], [0.0, 11.76, 10.87], [0.0, 10.06, 12.16], [1.45, 12.59, 12.17], [1.45, 10.91, 13.51], [0.0, 13.42, 13.51], [1.45, 14.26, 14.8], [0.0, 11.75, 14.8], [1.45, 10.91, 16.09], [0.0, 13.42, 16.09], [0.0, 10.07, 17.43], [1.45, 12.58, 17.43], [1.45, 14.26, 18.76], [0.0, 11.75, 18.76], [1.45, 10.91, 20.05], [0.0, 13.42, 20.05], [1.45, 14.26, 21.35], [0.0, 11.75, 21.35], [0.0, 10.07, 22.68], [1.45, 12.58, 22.68], [1.45, 10.91, 24.01], [0.0, 13.42, 24.01], [1.45, 14.26, 25.31], [0.0, 11.75, 25.31], [1.45, 10.91, 26.6], [0.0, 13.42, 26.6], [2.9, 10.07, 27.9], [1.45, 12.6, 27.92], [1.45, 14.29, 29.26], [2.9, 11.75, 29.22], [1.45, 10.89, 30.49], [2.9, 13.43, 30.51], [1.45, 14.19, 31.8], [2.9, 11.74, 31.74], [1.45, 12.41, 32.96], [0.0, 6.24, 50.49], [1.45, 8.65, 49.7], [1.45, 11.39, 49.7], [2.9, 10.02, 50.03], [1.45, 8.69, 47.82], [1.45, 11.37, 47.81], [0.0, 7.67, 46.86], [0.0, 12.39, 46.86], [1.45, 6.25, 46.73], [1.45, 10.03, 46.32], [1.45, 13.81, 44.74], [1.45, 10.03, 44.32], [2.91, 8.61, 44.18], [2.91, 11.46, 44.18], [1.45, 7.59, 43.25], [1.45, 12.48, 43.25], [0.0, 10.03, 41.23], [1.46, 12.48, 41.24], [1.45, 7.59, 41.23], [2.91, 6.26, 41.23], [1.46, 12.48, 39.21], [1.46, 7.6, 39.21], [0.0, 11.45, 38.27], [0.0, 8.63, 38.27], [1.46, 10.04, 38.09], [1.45, 6.23, 37.78], [1.46, 10.04, 36.07], [1.45, 6.22, 35.74], [0.0, 12.43, 35.75], [0.0, 7.64, 35.76], [1.45, 11.51, 34.73], [1.46, 8.55, 34.73], [0.0, 13.8, 50.49], [1.45, 1.1, 49.7], [1.45, 3.84, 49.7], [2.9, 2.47, 50.03], [1.45, 1.14, 47.82], [1.45, 3.82, 47.81], [0.0, 0.12, 46.86], [0.0, 4.84, 46.86], [1.45, 13.81, 46.73], [1.45, 2.48, 46.32], [1.45, 6.26, 44.74], [1.45, 2.48, 44.32], [2.91, 1.06, 44.18], [2.91, 3.91, 44.18], [1.45, 0.04, 43.25], [1.45, 4.93, 43.25], [0.0, 2.48, 41.23], [1.46, 4.93, 41.24], [1.45, 0.04, 41.23], [2.91, 13.81, 41.23], [1.46, 4.92, 39.24], [1.46, 0.04, 39.24], [0.0, 3.89, 38.3], [0.0, 1.07, 38.3], [1.46, 2.48, 38.18], [1.45, 13.85, 37.77], [1.46, 2.47, 36.19], [1.45, 13.85, 35.73], [0.0, 4.78, 35.62], [0.0, 0.18, 35.59], [1.45, 3.79, 34.71], [1.45, 1.17, 34.68]], "relaxed_positions_A": [[0.0, 0.04, 7.11], [1.46, 4.21, 8.28], [0.0, 1.66, 8.35], [1.45, 0.85, 9.59], [0.0, 3.34, 9.52], [1.45, 4.18, 10.83], [0.0, 1.69, 10.87], [0.0, 15.1, 12.16], [1.45, 2.52, 12.17], [1.45, 0.84, 13.51], [0.0, 3.36, 13.51], [1.45, 4.19, 14.8], [0.0, 1.68, 14.8], [1.45, 0.84, 16.09], [0.0, 3.36, 16.09], [0.0, 0.0, 17.43], [1.45, 2.52, 17.43], [1.45, 4.19, 18.76], [0.0, 1.68, 18.76], [1.45, 0.84, 20.05], [0.0, 3.36, 20.05], [1.45, 4.19, 21.35], [0.0, 1.68, 21.35], [0.0, 0.0, 22.68], [1.45, 2.52, 22.68], [1.45, 0.84, 24.01], [0.0, 3.36, 24.01], [1.45, 4.19, 25.31], [0.0, 1.68, 25.31], [1.45, 0.84, 26.6], [0.0, 3.36, 26.6], [2.91, 0.01, 27.97], [1.45, 2.51, 27.98], [1.45, 4.21, 29.28], [2.91, 1.67, 29.34], [1.45, 0.82, 30.65], [2.91, 3.38, 30.58], [1.45, 4.16, 31.78], [2.91, 1.7, 31.89], [1.45, 2.5, 33.11], [0.0, 5.07, 7.11], [1.46, 9.25, 8.28], [0.0, 6.7, 8.35], [1.45, 5.89, 9.59], [0.0, 8.37, 9.52], [1.45, 9.21, 10.83], [0.0, 6.73, 10.87], [0.0, 5.03, 12.16], [1.45, 7.56, 12.17], [1.45, 5.87, 13.51], [0.0, 8.39, 13.51], [1.45, 9.23, 14.8], [0.0, 6.71, 14.8], [1.45, 5.87, 16.09], [0.0, 8.39, 16.09], [0.0, 5.03, 17.43], [1.45, 7.55, 17.43], [1.45, 9.23, 18.76], [0.0, 6.71, 18.76], [1.45, 5.87, 20.05], [0.0, 8.39, 20.05], [1.45, 9.23, 21.35], [0.0, 6.71, 21.35], [0.0, 5.03, 22.68], [1.45, 7.55, 22.68], [1.45, 5.87, 24.01], [0.0, 8.39, 24.01], [1.45, 9.23, 25.31], [0.0, 6.71, 25.31], [1.45, 5.87, 26.6], [0.0, 8.39, 26.6], [2.91, 5.03, 27.97], [1.45, 7.53, 27.95], [1.45, 9.23, 29.2], [2.91, 6.69, 29.31], [1.45, 5.86, 30.63], [2.91, 8.42, 30.49], [1.45, 9.26, 31.67], [2.91, 6.77, 31.89], [1.45, 7.74, 32.94], [0.0, 10.1, 7.11], [1.46, 14.28, 8.28], [0.0, 11.73, 8.35], [1.45, 10.92, 9.59], [0.0, 13.41, 9.52], [1.45, 14.25, 10.83], [0.0, 11.76, 10.87], [0.0, 10.06, 12.16], [1.45, 12.59, 12.17], [1.45, 10.91, 13.51], [0.0, 13.42, 13.51], [1.45, 14.26, 14.8], [0.0, 11.75, 14.8], [1.45, 10.91, 16.09], [0.0, 13.42, 16.09], [0.0, 10.07, 17.43], [1.45, 12.58, 17.43], [1.45, 14.26, 18.76], [0.0, 11.75, 18.76], [1.45, 10.91, 20.05], [0.0, 13.42, 20.05], [1.45, 14.26, 21.35], [0.0, 11.75, 21.35], [0.0, 10.07, 22.68], [1.45, 12.58, 22.68], [1.45, 10.91, 24.01], [0.0, 13.42, 24.01], [1.45, 14.26, 25.31], [0.0, 11.75, 25.31], [1.45, 10.91, 26.6], [0.0, 13.42, 26.6], [2.91, 10.08, 27.92], [1.45, 12.59, 27.94], [1.45, 14.29, 29.28], [2.91, 11.75, 29.24], [1.45, 10.89, 30.51], [2.91, 13.43, 30.53], [1.45, 14.18, 31.8], [2.91, 11.73, 31.76], [1.45, 12.41, 32.94], [0.0, 6.23, 50.47], [1.45, 8.63, 49.68], [1.45, 11.37, 49.68], [2.9, 10.01, 50.01], [1.46, 8.68, 47.8], [1.45, 11.35, 47.79], [0.0, 7.65, 46.84], [0.0, 12.38, 46.84], [1.45, 6.24, 46.71], [1.45, 10.01, 46.3], [1.45, 13.79, 44.72], [1.45, 10.02, 44.3], [2.91, 8.59, 44.16], [2.91, 11.44, 44.16], [1.45, 7.57, 43.23], [1.46, 12.46, 43.23], [0.0, 10.02, 41.21], [1.46, 12.46, 41.22], [1.45, 7.57, 41.21], [2.91, 6.24, 41.21], [1.45, 12.49, 39.17], [1.45, 7.54, 39.17], [0.0, 11.43, 38.27], [0.0, 8.6, 38.28], [1.45, 10.02, 38.12], [1.45, 6.2, 37.7], [1.45, 10.02, 36.08], [1.45, 6.2, 35.59], [0.0, 12.42, 35.74], [0.0, 7.6, 35.75], [1.45, 11.46, 34.75], [1.45, 8.57, 34.76], [0.0, 13.78, 50.47], [1.45, 1.08, 49.68], [1.45, 3.82, 49.68], [2.9, 2.45, 50.01], [1.46, 1.12, 47.8], [1.45, 3.8, 47.79], [0.0, 0.1, 46.84], [0.0, 4.82, 46.84], [1.45, 13.79, 46.71], [1.45, 2.46, 46.3], [1.45, 6.24, 44.72], [1.45, 2.46, 44.3], [2.91, 1.04, 44.16], [2.91, 3.89, 44.16], [1.45, 0.02, 43.23], [1.46, 4.91, 43.23], [0.0, 2.47, 41.21], [1.46, 4.91, 41.22], [1.45, 0.02, 41.21], [2.91, 13.79, 41.21], [1.45, 4.94, 39.21], [1.45, -0.01, 39.2], [0.0, 3.87, 38.34], [0.0, 1.06, 38.33], [1.45, 2.46, 38.24], [1.45, 13.83, 37.7], [1.45, 2.46, 36.24], [1.45, 13.83, 35.6], [0.0, 4.79, 35.63], [0.0, 0.13, 35.6], [1.45, 3.74, 34.76], [1.45, 1.19, 34.76]], "largest_force_eV_per_A": 0.05}, "notes_on_the_results": {"warnings": ["Alone, the slab of MgMoN₂ has states deep in its gap, as a face that isn't fully reconstructed does. Its bare levels, the dipole and the work may therefore be far from a real surface's, and so may the line-up where the crystals hardly bond.", "The Fermi level has reached r²SCAN's own valence band, whose carriers hold it back, so the barriers are less sure. The edges are read just behind the relaxed atoms.", "A negative barrier's size isn't reliable, since the edges were corrected after the charge had settled, and the k-mesh misses the band's extremum. It means that there is little or no barrier, and that the other is about the gap."]}, "run_times": ["structure search with the learned potential PET-MAD and D3 (184 atoms): 540 s on 16 vCPUs (AMD EPYC).", "r²SCAN+rVV10 potentials and edges of a bulk crystal in our DFT code (8 atoms): 4 s on 16 vCPUs (AMD EPYC).", "HSE06 band edges of a bulk crystal in our DFT code (8 atoms): 5 s on 16 vCPUs (AMD EPYC).", "r²SCAN+rVV10 relaxation of a slab in our DFT code, 5 runs (64 to 184 atoms): 109 to 965 s each on 16 vCPUs (AMD EPYC, Intel Xeon).", "r²SCAN+rVV10 single point of a slab in our DFT code, 5 runs (64 to 184 atoms): 84 to 758 s each on 16 vCPUs (AMD EPYC, Intel Xeon)."]}